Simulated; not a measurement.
{"formula": "RaVSeS2", "space_group": "Amm2", "property": "Bader charges", "method": {"name": "r²SCAN+rVV10, with Bader's analysis of the density", "program": "our DFT code", "known_error": "In our tests on over 100 crystals, our DFT code's and VASP's mean charges of an element differed by 0.01 e in the median, and by about 0.3 e at most, in perchlorates, where our DFT code's match a calculation with all the electrons."}, "notes": ["A Bader charge is not an oxidation state: in a salt it's usually smaller, and in an alloy it also counts how the atoms share the space.", "Our own script averages the atoms' charges, and gives any maximum of the density on a bond between two like atoms of a non-metal or metalloid to those atoms.", "Electrons between the atoms, as in an electride, count as an atom's unless the density has a maximum there.", "The values leave out spin–orbit coupling.", "The remaining notes are on the crystal's structure and ground state.", "Nearly all the compounds of Ra from which the hull is built are copies of like elements' compounds, so a missing competing phase is likelier than usual.", "Without a U, r²SCAN+rVV10 can turn an insulating sulfide or selenide with moments into a metal, as r²SCAN did GaV₄S₈ in our tests, though most such metals had no gap in HSE06 either.", "r²SCAN+rVV10 can give a metal moments that are too large, or that the real one lacks, and can choose the wrong order."], "values": {"mean_charges_e": {"Ra": 1.56, "V": 1.54, "Se": -0.98, "S": -1.06}, "mean_basin_volumes_Å3": {"Ra": 29.4, "V": 9.1, "Se": 28.6, "S": 26.2}}, "structure": {"cell": {"a": 5.857, "b": 6.848, "c": 11.93}, "sites": [["Ra", "2a", 0, 0, 0], ["Ra", "2b", 0.5, 0, 0.3323], ["V", "4c", 0.2554, 0, 0.6591], ["Se", "4d", 0, 0.2477, 0.2517], ["S", "2a", 0, 0, 0.5086], ["S", "2b", 0.5, 0, 0.8196], ["S", "4e", 0.5, 0.2403, 0.5817]], "relaxed_in": "r²SCAN+rVV10", "starting_structure": "a guess, made by putting other elements into another crystal's structure, with its cell estimated from like compounds, by learned potentials and a fit to DFT's volumes"}, "ground_state": {"method": "r²SCAN+rVV10", "program": "our DFT code", "energy_above_hull_meV_per_atom": 25, "magnetic_order": "ferromagnetic"}, "run_times": {"this_property": ["Our DFT code, r²SCAN+rVV10 single point with Bader charges (10 atoms, 512 k-points, spin-polarised): 92 s on 16 vCPUs (Intel Xeon)."]}}